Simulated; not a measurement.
{"material": "P2₁/m Ir₄Si₅(001) on Fd-3m Ge(111)", "family": "metals on semiconductors and insulators", "design": {"substrate": "Ge", "film": "Ir4Si5", "fit": 1}, "method": "One abrupt interface between two stoichiometric slabs in vacuum, at 0 K, with the film strained to the substrate. Each crystal was relaxed beforehand in r²SCAN+rVV10 in VASP. The learned potential PET-MAD ranked its faces and endings, and with D3 chose the arrangement, and but for a ferromagnet set the film's thinning and inner displacements and each slab's far face, which DFT holds as they are. r²SCAN+rVV10 in our DFT code (PAW, 480 eV, dipole correction) relaxed up to 6 Å on each side of the interface, and the same atoms of each slab alone, for up to three pairs of endings. The values are those of the pair with the highest work of separation less what its two cuts cost in the potential. Band edges are those of the unstrained bulk crystals in HSE06, plus any spin–orbit shift from r²SCAN in VASP, lined up by the atoms' potentials in each slab's middle, and followed to the interface along any field there.", "check_against_measurements": {"summary": "The barriers were compared with published measurements on 249 pairs, whatever face was measured and with a pair's two barriers related by its measured gap, and were 0.45 eV off for electrons and 0.53 for holes (root mean square), with the largest misses on wide gaps. Their differences between two substrates under one metal beat predicting none, though for electrons only narrowly without the gaps of over 5 eV, but those between two metals on one substrate didn't: they were 0.44 eV off against 0.38, though 70% of those measured at 0.2 eV or more had the right sign. The works were compared with those of 62 pairs, mostly from liquid drops on ceramics or glass and then raised by 28% (the median by which the solid metals' calculated surface energies exceed their liquids' measured surface tensions), and were 0.76 J/m² too high on average, most of all on nitrides, SiC and diamond, and their differences were worse than predicting none (1.04 against 0.54 J/m²). The dipole is unchecked. Where two metals' barriers were calculated to differ by 0.65 eV or more, the measured difference was typically a third of that, so a ranking of metals is the calculation's, and may not hold in real contacts. The 25 electron barriers that were calculated at 0.6 eV or less, with 1.5 eV or more for holes, were 0.5 eV too low on average. About a fifth of the library was added after this comparison: most of its magnets, ordered alloys and semimetals, every crystal of over 24 atoms, and those with Pr, Nd or a noble gas. Eleven electron barriers with those metals, seven of them Cr's, were then 0.77 eV off, or 0.43 without Cr on BN, which was 2.2 eV too low. Three more were stopped unfinished.", "properties": {"electron barrier": {"bar": "missed, with an error in a change of substrate of 0.63 eV, against a bar of 0.40 and 1.31 for predicting no change", "least_change_taken_as_resolved": "0.65 eV"}, "hole barrier": {"bar": "missed, with an error in a change of substrate of 0.80 eV, against a bar of 0.40 and 1.71 for predicting no change", "least_change_taken_as_resolved": "0.8 eV"}}, "failed": {"a barrier's change between two metals on one substrate": "an error of 0.44 eV, against a bar of 0.40 and 0.38 for predicting no change", "work of separation": "an error in a change of 1.04 J/m², against a bar of 0.45 and 0.54 for predicting no change"}}, "warnings": ["Nothing tests whether the two crystals would react, or whether this interface could be grown. Other faces, endings or oxygen contents can give very different values."], "caution": "Some of these results are doubtful; see the notes after them.", "substrate": {"formula": "Ge", "space_group": "Fd-3m", "lattice_lengths_A": [5.658, 5.658, 5.658], "face": "(111)", "cells_in_the_ending": 1, "outer_planes_before_relaxing": "Ge, Ge at 0.8 Å", "hse06_gap_eV": 0.67, "spin_orbit_coupling_included": true, "bare_ionisation_energy_eV": 5.11, "bare_electron_affinity_eV": 4.44}, "film": {"formula": "Ir4Si5", "space_group": "P2_1/m", "lattice_lengths_A": [5.893, 3.611, 12.346], "face": "(001)", "cells_in_the_ending": 1, "outer_planes_before_relaxing": "Si, Si at 1.0 Å, Ir₂ at 1.6 Å, Si at 2.7 Å", "bare_work_function_eV": 4.74}, "fit": "2 cells of Ir₄Si₅(001) on 3 of Ge(111), with [110] along [1-21], in 41.6 Å² and 81 atoms; the film is strained by +1.8% and −4.1% in the plane and +0.9% along its normal", "values": {"electron_barrier_eV": 0.83, "hole_barrier_eV": -0.16, "work_of_separation_J_per_m2": 2.4, "shortest_distance_across_A": 2.36, "interface_dipole_eV": -0.53}, "standard_errors": {"electron_barrier_eV": 0.2, "hole_barrier_eV": 0.2}, "definitions": {"electron_barrier_eV": "The substrate's conduction edge less the Fermi level.", "hole_barrier_eV": "The Fermi level less the substrate's valence edge.", "work_of_separation_J_per_m2": "The energy to part the interface into two relaxed slabs, with the film still strained.", "shortest_distance_across_A": "The shortest distance between an atom of the substrate and one of the film.", "interface_dipole_eV": "How far joining raises the film's levels against the substrate's, from where a common vacuum level puts them.", "standard_errors": "Rough allowances for tied endings, a field in a slab or charge in r²SCAN's bands. They aren't statistical, and leave out the method's own error."}, "search": ["the learned potential PET-MAD, with D3's dispersion, relaxed 30 placings of 3 pairs of endings, and has a work of separation of 2.36 J/m² for this one", "Ge ends, before relaxing and in one cell of its face, in Ge, Ge at 0.8 Å", "Ir₄Si₅ ends, before relaxing and in one cell of its face, in Si, Si at 1.0 Å, Ir₂ at 1.6 Å, Si at 2.7 Å"], "other_endings": ["in the same DFT with Ir₄Si₅ ending in Si, Ir at 0.3 Å, Ir at 1.5 Å, Si at 1.9 Å, which ranks 0.23 J/m² behind: electron barrier 0.81 eV, hole barrier −0.14 eV, dipole −0.47 eV and work of separation 2.18 J/m²", "in the same DFT with Ir₄Si₅ ending in Ir, Si at 0.3 Å, Si at 1.1 Å, Si at 2.1 Å, which ranks 0.38 J/m² behind: electron barrier 0.79 eV, hole barrier −0.11 eV, dipole −0.22 eV and work of separation 2.14 J/m²"], "bonding": "shortest distance across 2.36 Å (Si–Ge, the film's atom first); contacts within 1.17 times their covalent radii and 0.7 Å of both atoms' shortest: Si–Ge 7.2 per nm² at 2.36–2.53 Å", "structure": {"cell_A": [[0.0, 6.93, 0.0], [-6.001, -3.465, 0.0], [0.0, 0.0, 50.4]], "symbols": "Ge Ge Ge Ge Ge Ge Ge Ge Ge Ge Ge Ge Ge Ge H Ge Ge Ge Ge Ge Ge Ge Ge Ge Ge Ge Ge Ge Ge H Ge Ge Ge Ge Ge Ge Ge Ge Ge Ge Ge Ge Ge Ge H Si Ir Ir Si Si Si Ir Ir Si Si Ir Ir Si Si Ir Ir Si Si Si Ir Ir Si Si Si Ir Ir Si Si Ir Ir Si Si Ir Ir Si Si", "substrate_atoms": 45, "positions_from_the_learned_potential_A": [[-1.99, 1.16, 9.05], [-3.99, 2.31, 9.83], [-3.99, 2.31, 12.28], [-3.99, 0.0, 13.1], [-4.0, 0.0, 15.55], [-2.0, 1.15, 16.37], [-2.0, 1.15, 18.82], [-4.0, 2.31, 19.63], [-4.0, 2.31, 22.08], [-4.0, 0.0, 22.9], [-4.05, 0.04, 25.35], [-2.0, 1.13, 26.12], [-1.99, 1.1, 28.55], [-3.91, 2.39, 29.29], [-1.99, 1.16, 7.51], [-3.99, 4.62, 9.05], [-5.99, -1.15, 9.83], [-5.99, -1.15, 12.28], [-5.99, 3.47, 13.1], [0.0, 0.0, 15.55], [-4.0, -2.31, 16.37], [-4.0, -2.31, 18.82], [-6.0, -1.15, 19.63], [-6.0, -1.15, 22.08], [0.0, 0.0, 22.9], [-0.01, 6.89, 25.35], [-4.0, -2.29, 26.05], [-3.97, -2.27, 28.45], [-5.97, -1.28, 29.42], [-3.99, 4.62, 7.51], [-5.99, 1.16, 9.05], [-1.99, 5.78, 9.83], [-1.99, 5.78, 12.28], [-1.99, 3.47, 13.1], [-2.0, 3.46, 15.55], [-0.0, 4.62, 16.37], [-0.0, 4.62, 18.82], [-2.0, 5.77, 19.63], [-2.0, 5.77, 22.08], [-2.0, 3.46, 22.9], [-1.97, 3.47, 25.35], [-0.03, 4.62, 26.35], [-0.06, 4.63, 28.92], [-2.18, -1.1, 29.66], [-5.99, 1.16, 7.51], [-2.45, 3.99, 42.89], [-1.7, 1.82, 42.47], [-1.49, 5.66, 41.4], [-3.79, -1.79, 41.04], [-2.12, 1.09, 40.32], [-1.99, 4.78, 39.28], [-4.19, 4.45, 38.7], [-0.87, -0.2, 38.64], [-3.04, -0.5, 37.55], [-0.08, 1.19, 36.81], [-3.92, -2.01, 35.88], [-1.2, 6.16, 35.92], [-2.03, 1.28, 34.94], [-2.05, 4.83, 34.17], [-4.11, 4.29, 33.07], [-0.92, -0.13, 33.16], [-2.95, -0.73, 32.04], [-5.96, -2.0, 31.7], [-5.45, -1.21, 42.89], [-4.7, 3.55, 42.47], [-4.49, 0.46, 41.4], [-0.79, 3.4, 41.04], [-5.12, 2.83, 40.32], [-4.99, -0.41, 39.28], [-1.19, 2.72, 38.7], [-3.87, 1.53, 38.64], [-0.04, 4.7, 37.55], [-3.09, 2.89, 36.8], [-0.91, 3.2, 35.87], [-4.22, 0.92, 35.88], [-5.02, 2.95, 34.93], [-5.08, -0.61, 34.09], [-1.35, 2.83, 33.07], [-3.77, 1.21, 33.13], [-0.01, 4.74, 32.54], [-3.2, 2.77, 31.5]], "relaxed_positions_A": [[-1.99, 1.16, 9.05], [-3.99, 2.31, 9.83], [-3.99, 2.31, 12.28], [-3.99, 0.0, 13.1], [-4.0, 0.0, 15.55], [-2.0, 1.15, 16.37], [-2.0, 1.15, 18.82], [-4.0, 2.31, 19.63], [-4.0, 2.31, 22.08], [-4.0, 0.0, 22.9], [-4.03, 0.03, 25.35], [-1.99, 1.13, 26.12], [-1.99, 1.1, 28.55], [-3.91, 2.39, 29.27], [-1.99, 1.16, 7.51], [-3.99, 4.62, 9.05], [-5.99, -1.15, 9.83], [-5.99, -1.15, 12.28], [-5.99, 3.47, 13.1], [0.0, 0.0, 15.55], [-4.0, -2.31, 16.37], [-4.0, -2.31, 18.82], [-6.0, -1.15, 19.63], [-6.0, -1.15, 22.08], [0.0, 0.0, 22.9], [0.01, 6.89, 25.35], [-3.99, -2.29, 26.04], [-3.98, -2.27, 28.43], [-5.96, -1.29, 29.42], [-3.99, 4.62, 7.51], [-5.99, 1.16, 9.05], [-1.99, 5.78, 9.83], [-1.99, 5.78, 12.28], [-1.99, 3.47, 13.1], [-2.0, 3.46, 15.55], [0.0, 4.62, 16.37], [0.0, 4.62, 18.82], [-2.0, 5.77, 19.63], [-2.0, 5.77, 22.08], [-2.0, 3.46, 22.9], [-1.97, 3.46, 25.35], [-0.02, 4.62, 26.33], [-0.06, 4.63, 28.89], [-2.19, -1.11, 29.64], [-5.99, 1.16, 7.51], [-2.45, 3.99, 42.91], [-1.71, 1.82, 42.5], [-1.49, 5.65, 41.42], [-3.79, -1.8, 41.06], [-2.13, 1.09, 40.34], [-1.99, 4.78, 39.31], [-4.19, 4.45, 38.72], [-0.88, -0.2, 38.67], [-3.04, -0.5, 37.58], [-0.08, 1.18, 36.83], [-3.93, -1.99, 35.91], [-1.18, 6.17, 35.92], [-2.04, 1.28, 34.95], [-2.06, 4.82, 34.2], [-4.09, 4.27, 33.07], [-0.94, -0.14, 33.17], [-2.97, -0.73, 32.02], [-5.95, -2.0, 31.71], [-5.45, -1.21, 42.91], [-4.71, 3.55, 42.5], [-4.49, 0.46, 41.42], [-0.79, 3.4, 41.06], [-5.13, 2.82, 40.34], [-5.0, -0.41, 39.31], [-1.19, 2.71, 38.72], [-3.88, 1.53, 38.67], [-0.04, 4.7, 37.58], [-3.09, 2.9, 36.79], [-0.9, 3.19, 35.89], [-4.22, 0.94, 35.89], [-5.01, 2.97, 34.92], [-5.06, -0.61, 34.1], [-1.35, 2.84, 33.07], [-3.8, 1.21, 33.12], [-0.03, 4.73, 32.52], [-3.2, 2.75, 31.49]], "largest_force_eV_per_A": 0.015}, "notes_on_the_results": {"known_limit": "Against measurements of liquid metals on crystals with a gap, this method's works of separation did worse than predicting no change. They are those of ideal, clean faces, and can be many times the measured ones, above all on diamond, SiC and nitrides. Where a line on other endings gives only their values, their warnings weren't printed. Such an ending may have a field, charge in its bands, next to no gap or rearranged atoms, as about half of those in a test of junctions did. Our DFT code often warns that a k-mesh, which is shifted off Γ, lacks the crystal's symmetry. For 107 bulk crystals with that warning, the HSE06 gaps were within 0.1 eV of VASP's. Its effect on the slabs is untested. A slab of diamond, Si, Ge or a Si–Ge alloy has its far face, away from the interface, capped with hydrogen, which the counts of atoms include.", "warnings": ["Alone, the slab of Ge has states deep in its gap, as a face that isn't fully reconstructed does. Its bare levels, the dipole and the work may therefore be far from a real surface's.", "The Fermi level has reached r²SCAN's own valence band, whose carriers hold it back, so the barriers are less sure. The edges are read just behind the relaxed atoms.", "A negative barrier's size isn't reliable, since the edges were corrected after the charge had settled, and the k-mesh misses the band's extremum. It means that there is little or no barrier, and that the other is about the gap."]}, "run_times": ["structure search with the learned potential PET-MAD and D3 (81 atoms): 136 s on 16 vCPUs (AMD EPYC).", "r²SCAN+rVV10 potentials and edges of a bulk crystal in our DFT code (2 atoms): 3 s on 16 vCPUs (AMD EPYC).", "HSE06 band edges of a bulk crystal in our DFT code (2 atoms): 4 s on 16 vCPUs (AMD EPYC).", "r²SCAN+rVV10 relaxation of a slab in our DFT code, 7 runs (36 to 81 atoms): 53 to 531 s each on 16 vCPUs (AMD EPYC, Intel Xeon).", "r²SCAN+rVV10 single point of a slab in our DFT code, 7 runs (36 to 81 atoms): 37 to 223 s each on 16 vCPUs (AMD EPYC)."]}